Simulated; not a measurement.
{"property": "nucleation of a metal on a surface: a small cluster, flat against heaped", "metal": "Pd", "atoms": 6, "substrate": "Ru(0001), with a quarter layer of O in hcp hollows (2×2)", "series": ["Pd clusters on Ru(0001), with a quarter layer of O in hcp hollows (2×2), by the number of atoms", "Clusters of 6 atoms on Ru(0001), with a quarter layer of O in hcp hollows (2×2), by the metal", "Clusters of 6 Pd atoms, by the substrate"], "slab": "The slab was cut from the bulk crystal, with 4 atomic layers. The lowest 2 are held at the bulk's places. Its cell has 68 atoms.", "method": "Plane-wave PAW DFT, with a dipole correction, a 3×3 k-mesh and 0.15 eV of Gaussian smearing, from which the energies are extrapolated to none. r²SCAN+rVV10 (cutoff 570 eV) chose the structures. RPBE (510 eV) and PBEsol (510 eV) relaxed those again wherever they give a value, with no wider search. All are on r²SCAN+rVV10's lattice. In the DFT code each final energy had a search for lower electronic states with collinear spins, which doesn't try every magnetic order. There is no spin–orbit, zero-point or thermal term, and no vibrations were calculated. The free atom is in each method's lowest state, which needn't be the real atom's.", "search": "The learned potentials PET-MAD-S v1.6.0 and PET-OMat-S v1.0.0 (with D3) and a third one relaxed 550 random, grown and altered starts, and any that split or came within 4.3 Å of its periodic image was dropped. r²SCAN+rVV10 at 450 eV on a 2×2 k-mesh shifted off Γ began to relax 26 of their low structures, and went on with 7, of which 5 had the full settings. A potential also chose some of the relaxations' steps, but every structure here ends on DFT's own forces (at most 0.06 eV/Å, or 0.08 in the other relaxed methods).", "definitions": "A cluster is heaped if an atom sits on top of others, or stands over 1.2 Å above one and clearly further from the slab, so an upright one counts. Any other is called flat, and can be tilted, puckered or even three-dimensional. Either may be a saddle. One under which a bond of the slab has parted counts apart, as reacted. Reactions, alloying and defects weren't searched for. But for their difference, the energies are of the lower of flat and heaped, and a positive binding is a gain.", "known_errors": "This method missed our own marks against measurements. In r²SCAN+rVV10, dimers' binding on metals had a median error of 47% (0.09 eV; always guessing the measured median gives 34%), too strong in 6 of 14, with the right sign in 10 of 11 changes over 0.1 eV. Lone atoms' binding, nearly all on metals, had a median error of 26% (0.53 eV; always guessing the measured median gives 15%), too strong in 21 of 26, with the right sign in 48 of 62 changes over 0.1 eV. Whether the flat cluster of six is the lower gave the observed wetting in 50 of 59 pairs, and wrongly said 'wets' in 9 and 'does not wet' in 0, while guessing that metals alone are wetted gets 50. No nitride, silica or passivated face was among these. A search of twice the effort from another seed, on 25 random pairs of this sort, ended over 0.1 eV lower for 8 of 129 structures and as much higher for 1 (by at most 1.2 eV, or 11% of that one's binding against free atoms). It found 6 forms that the first hadn't, and missed 3. With a denser mesh (and a metal one layer thicker) or a wider sheet, the binding per atom of 12 clusters of four against free atoms moved by at most 0.09 eV (2%). Heaped less flat moved by at most 0.11 eV (10% of its mean size), but for one case whose new search missed the lowest heap, by 2.0 eV.", "doubts": ["Bulk Pd is magnetic in r²SCAN+rVV10 and RPBE, which the real metal isn't.", "Some of these results are doubtful; see the notes after them."], "energies_eV": {"heaped less flat, for the whole cluster (positive if flat is lower)": {"r²SCAN+rVV10": 0.89, "RPBE": 0.49, "PBEsol": 0.79}, "binding per atom, against lone adatoms": {"r²SCAN+rVV10": 0.23, "RPBE": 0.06, "PBEsol": 0.25}, "binding of the last atom, against a lone adatom": {"r²SCAN+rVV10": 0.2, "RPBE": -0.01, "PBEsol": 0.22}, "energy per atom over the bulk metal": {"r²SCAN+rVV10": 0.52, "RPBE": 0.4, "PBEsol": 0.52}, "binding per atom, against free atoms": {"r²SCAN+rVV10": 3.92, "RPBE": 2.69, "PBEsol": 3.92}, "binding against two clusters, of 4 and 2 atoms": {"r²SCAN+rVV10": 0.54, "RPBE": 0.26, "PBEsol": 0.54}, "binding against two clusters, of 3 and 3 atoms": {"r²SCAN+rVV10": 0.38, "RPBE": 0.12, "PBEsol": 0.35}}, "agreement_on_the_sign": {"heaped less flat, for the whole cluster (positive if flat is lower)": "all 3 methods agree", "binding per atom, against lone adatoms": "all 3 methods agree"}, "reacted_over_the_lowest_intact_in_r²SCAN+rVV10_eV": -0.86, "structures_in_r²SCAN+rVV10": {"surface_cell_ang": [[10.79, 0.0], [-5.39, 9.34]], "flat": {"shape": "planar", "raised_atoms": 0, "distances_between_neighbours_ang": [2.69, 2.71, 2.72, 2.72, 2.72, 2.73, 2.76], "each_atom's_nearest_in_the_slab_ang": ["Ru 2.66, Ru 2.66, Ru 2.74, O 3.01, O 3.01", "Ru 2.62, Ru 2.63, Ru 2.69, O 2.86", "Ru 2.62, Ru 2.62, Ru 2.69, O 2.96, O 2.97", "Ru 2.63, Ru 2.64, Ru 2.72, O 2.98, O 3.00", "Ru 2.61, Ru 2.61, Ru 2.66, O 2.82, O 2.91", "Ru 2.61, Ru 2.62, Ru 2.71, O 2.92"], "heights_over_the_clean_slab's_highest_atom_but_H_ang": [1.07, 1.0, 1.01, 1.04, 0.97, 1.01], "largest_move_of_a_slab_atom_but_H_ang": 0.13, "bader_charge_e": -0.39, "atoms'_Hirshfeld_moments_muB": [0.0, 0.0, 0.0, 0.0, 0.0, 0.0], "moment_of_the_cell_muB": 0.0, "work_function_eV": 4.24, "binding_within_the_cluster_lifted_off_and_frozen_eV": 8.25, "binding_of_that_frozen_cluster_to_the_slab_eV": 15.26, "distance_to_its_periodic_image_ang": 4.6, "atoms_from_its_middle_ang": ["Pd -0.68 0.39 0.06", "Pd 0.70 2.74 -0.02", "Pd -2.04 -1.97 -0.01", "Pd 0.69 -1.94 0.02", "Pd 3.38 -1.96 -0.05", "Pd -2.05 2.74 -0.01"], "nearest_slab_atoms_ang": ["Ru 3.46 -0.43 -2.16", "Ru -3.37 2.03 -2.15", "Ru 4.74 -2.64 -2.17", "Ru -1.99 -0.42 -2.11", "Ru -0.67 -2.69 -2.12", "Ru -2.08 4.26 -2.14", "Ru 2.04 2.06 -2.17", "Ru 0.64 -0.41 -2.11", "Ru 0.76 4.26 -2.16", "Ru 2.04 -2.73 -2.21", "Ru -0.67 1.95 -2.20", "Ru -3.36 -2.72 -2.23", "O 4.76 -4.22 -1.01", "O 2.13 0.48 -1.03", "O -3.50 0.41 -1.01", "O -0.66 -4.40 -1.00"]}, "heaped": {"shape": "three-dimensional", "raised_atoms": 1, "distances_between_neighbours_ang": [2.57, 2.61, 2.61, 2.72, 2.72, 2.72, 2.72, 2.73, 2.79], "each_atom's_nearest_in_the_slab_ang": ["Ru 2.61, Ru 2.61, Ru 2.68, O 2.94, O 2.99", "Ru 2.62, Ru 2.63, Ru 2.70, O 2.92, O 2.96", "Ru 2.62, Ru 2.63, Ru 2.70, O 2.92, O 2.96", "Ru 4.27", "Ru 2.61, Ru 2.61, Ru 2.68, O 2.94, O 2.99", "Ru 2.65, Ru 2.65, Ru 2.73, O 3.01, O 3.01"], "heights_over_the_clean_slab's_highest_atom_but_H_ang": [1.01, 1.01, 1.01, 3.09, 1.01, 1.05], "largest_move_of_a_slab_atom_but_H_ang": 0.14, "bader_charge_e": -0.28, "atoms'_Hirshfeld_moments_muB": [0.0, 0.0, 0.0, 0.0, 0.0, 0.0], "moment_of_the_cell_muB": 0.0, "work_function_eV": 4.45, "binding_within_the_cluster_lifted_off_and_frozen_eV": 10.83, "binding_of_that_frozen_cluster_to_the_slab_eV": 11.79, "distance_to_its_periodic_image_ang": 5.4, "atoms_from_its_middle_ang": ["Pd -2.95 0.09 -0.35", "Pd 2.49 0.14 -0.35", "Pd 1.13 -2.22 -0.35", "Pd 1.12 -0.65 1.72", "Pd -1.55 2.51 -0.35", "Pd -0.23 0.13 -0.31"], "nearest_slab_atoms_ang": ["Ru -1.59 -0.61 -2.47", "Ru -0.26 1.68 -2.47", "Ru -2.89 1.67 -2.44", "Ru -0.14 -3.04 -2.49", "Ru 2.56 1.65 -2.49", "Ru 2.43 -3.04 -2.49", "Ru 3.85 -0.59 -2.49", "Ru -1.56 4.02 -2.57", "Ru -4.26 -0.65 -2.57", "Ru 1.13 -0.66 -2.54", "O -1.61 -2.32 -1.36", "O 1.21 2.56 -1.36", "O 3.91 -2.26 -1.35", "O -4.37 2.53 -1.34"]}, "reacted": {"shape": "planar", "distances_between_neighbours_ang": [2.69, 2.7, 2.7, 2.71, 2.71, 2.71, 2.72, 2.73, 2.73], "each_atom's_nearest_in_the_slab_ang": ["Ru 2.61, O 2.69, Ru 2.70, Ru 2.73", "Ru 2.68, Ru 2.70, Ru 2.73, O 2.97", "Ru 2.64, Ru 2.67, Ru 2.71, O 2.80", "Ru 2.61, Ru 2.67, Ru 2.68, O 2.94", "Ru 2.61, Ru 2.68, Ru 2.74, O 2.82", "Ru 2.63, Ru 2.64, Ru 2.69, O 2.97"], "heights_over_the_clean_slab's_highest_atom_but_H_ang": [1.0, 1.01, 1.01, 1.01, 1.01, 1.01], "slab_bonds_parted": {"O–Ru": 2}, "largest_move_of_a_slab_atom_but_H_ang": 2.73, "bader_charge_e": -0.33, "atoms'_Hirshfeld_moments_muB": [0.0, 0.0, 0.0, 0.0, 0.0, 0.0], "moment_of_the_cell_muB": 0.0, "work_function_eV": 4.4, "distance_to_its_periodic_image_ang": 5.3, "atoms_from_its_middle_ang": ["Pd -1.12 1.95 -0.01", "Pd 0.23 -0.40 0.01", "Pd -2.48 -0.40 0.00", "Pd -1.15 -2.75 0.00", "Pd 1.57 1.95 0.00", "Pd 2.96 -0.35 0.00"], "nearest_slab_atoms_ang": ["Ru -1.02 3.41 -2.16", "Ru 1.57 3.41 -2.16", "Ru -2.42 -3.51 -2.15", "Ru 2.94 1.07 -2.21", "Ru 1.66 -1.22 -2.13", "Ru -3.73 -1.29 -2.15", "Ru -1.14 -1.24 -2.20", "Ru -2.40 1.07 -2.22", "Ru 0.23 -3.59 -2.13", "Ru 0.28 1.12 -2.20", "Ru 4.29 -1.27 -2.15", "O -2.43 4.11 -0.95", "O -5.11 -0.45 -0.96", "O 2.98 4.20 -0.98", "O 1.62 -2.83 -0.95"]}}, "lone_adatom": {"binding_against_the_free_atom_eV": {"r²SCAN+rVV10": 3.69, "RPBE": 2.63, "PBEsol": 3.67}, "in_r²SCAN+rVV10": {"each_atom's_nearest_in_the_slab_ang": ["Ru 2.59, Ru 2.59, Ru 2.59"], "heights_over_the_clean_slab's_highest_atom_but_H_ang": [1.0], "largest_move_of_a_slab_atom_but_H_ang": 0.04, "bader_charge_e": -0.03, "atoms'_Hirshfeld_moments_muB": [0.0], "moment_of_the_cell_muB": 0.0, "work_function_eV": 4.79}}, "free_atom's_unpaired_electrons": {"r²SCAN+rVV10": 0.0, "RPBE": 0.0, "PBEsol": 0.0}, "bulk_metal_cohesive_energy_eV": {"r²SCAN+rVV10": 4.44, "RPBE": 3.09, "PBEsol": 4.44}, "clean_slab_in_r²SCAN+rVV10": {"work_function_eV": 5.3}, "other_runs": "Those of the lone adatom, the clean slab and the other references are in this pair's record of two atoms, and each smaller cluster's in its own.", "notes_on_the_results": {"doubts": ["With 4, 5 and 6 Pd a learned potential gave a lower structure that came too near its periodic image, such as an endless chain, so a larger cell may hold a lower and longer shape.", "With 3, 4, 5 and 6 Pd a reacted structure lies lower in r²SCAN+rVV10, so the intact ones that the energies use are only metastable.", "The clean slab is magnetic in r²SCAN+rVV10, which may be an artefact, and the energies there include whatever of that magnetism the metal quenches."]}, "run_times": ["relaxations with a learned potential, and not DFT, 5 runs (74 atoms): 1 to 23 s each on one shared H100.", "search for a cluster's structures on the learned potential PET-MAD-S v1.6.0 (74 atoms): 663 s on 8 vCPUs (AMD EPYC).", "search for a cluster's structures on the learned potential PET-OMat-S v1.0.0 (74 atoms): 362 s on 8 vCPUs (AMD EPYC).", "r²SCAN+rVV10 points of a first look at a cluster, in the DFT code, 11 runs (74 atoms): 103 to 207 s each on 8 vCPUs (AMD EPYC, AMD EPYC 9755, Intel Xeon).", "r²SCAN+rVV10 points of a first look at a cluster (first steps chosen on PET-OMat-S v1.0.0, corrected to them), in the DFT code, 9 runs (74 atoms): 109 to 365 s each on 8 vCPUs (AMD EPYC, AMD EPYC 9755, Intel Xeon).", "r²SCAN+rVV10 points of a first look at a cluster (first steps chosen on PET-MAD-S v1.6.0, corrected to them), in the DFT code, 6 runs (74 atoms): 129 to 317 s each on 8 vCPUs (AMD EPYC 9755, Intel Xeon).", "r²SCAN+rVV10 points that relax a cluster (first steps chosen on PET-OMat-S v1.0.0, corrected to them), in the DFT code (74 atoms): 439 s on 8 vCPUs (Intel Xeon).", "r²SCAN+rVV10 points that relax a cluster, with the search for lower states, in the DFT code, 3 runs (74 atoms): 2,118 to 9,107 s each on 16 vCPUs (Intel Xeon).", "r²SCAN+rVV10 points that relax a cluster, with the search for lower states (first steps chosen on PET-OMat-S v1.0.0, corrected to them), in the DFT code, 2 runs (74 atoms): 1,796 to 4,927 s each on 16 vCPUs (Intel Xeon).", "RPBE points that relax a cluster, with the search for lower states, in the DFT code, 2 runs (74 atoms): 905 to 1,145 s each on 16 vCPUs (Intel Xeon).", "PBEsol points that relax a cluster, with the search for lower states, in the DFT code, 2 runs (74 atoms): 573 to 1,165 s each on 16 vCPUs (AMD EPYC, Intel Xeon).", "r²SCAN+rVV10 single points of a cluster lifted off its slab, with the search for lower states, in the DFT code, 2 runs (6 atoms): 335 to 1,821 s each on 8 vCPUs (Intel Xeon)."]}